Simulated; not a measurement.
{"series": "The ideal strength of fcc crystals in shear on (0 0 1) along [1 1 0]", "what_changes": "the crystal", "about": "These values are gathered from the members' own records, and the series may have further members that aren't given here. A pair of members is compared in the methods that have both. The methods disagree on it if two put it in opposite orders, each by more than any stated margin, and it's otherwise too close to tell if one is within that margin. Signs are counted likewise. A percentage is null where the mean size is within the margin. Agreement between methods doesn't show that they're right.", "quantities": [{"quantity": "the peak stress, in GPa", "methods_and_checks": ["The ideal strength is the first peak of the true stress against the engineering strain, along a path that keeps the cell's periodicity and the symmetry that the load leaves. It is an upper bound for a crystal with no defects, and real ones usually fail far below it. Each functional followed its own path in VASP 6.6.1 (a patched build). On the cases calculated so far, the main method missed its check against published measurements, most of them taken from abstracts or at second hand: a crystal's lowest limit in shear differed from the stress at an indenter's first pop-in by 38% (1.9 GPa) at the median of 22 crystals, and was the higher in 12, and the order was right in 83% of the pairs whose measurements differ by over 30%."], "members": [{"member": "fcc Al", "note": "In r²SCAN the path becomes unstable at about 20.3% strain and 6.82 GPa, which is 99% of its highest stress, by a soft phonon at q = (0, 0, 1). Beyond that the crystal would leave this path. It may fail there, or turn into a less symmetric form that carries more, which wasn't followed.", "r2SCAN": 6.91, "PBEsol": 5.34, "RPBE": 4.67}, {"member": "fcc Ni", "note": "In PBEsol the path becomes unstable at about 14.1% strain and 16.5 GPa, which is 86% of its highest stress, by a long elastic wave that runs along about (0, -1, 0) in x, y and z and moves the atoms along (0.9, 0, 0.4). Beyond that the crystal would leave this path. It may fail there, or turn into a less symmetric form that carries more, which wasn't followed.", "PBEsol": 19.1, "r2SCAN": 19.2, "RPBE": 15.7}, {"member": "fcc Cu", "note": "In r²SCAN the path becomes unstable at about 13.4% strain and 9.03 GPa, which is 87% of its highest stress, by a long elastic wave that runs along about (0, -1, 0) in x, y and z and moves the atoms along (0.9, 0, 0.3). Beyond that the crystal would leave this path. It may fail there, or turn into a less symmetric form that carries more, which wasn't followed.", "r2SCAN": 10.3, "PBEsol": 10.6, "RPBE": 8.21}, {"member": "fcc Ru", "note": "In r²SCAN the path becomes unstable at about 5.8% strain and 14.7 GPa, which is 40% of its highest stress, by a soft phonon at q = (0, 0, 1). Beyond that the crystal would leave this path. It may fail there, or turn into a less symmetric form that carries more, which wasn't followed.", "r2SCAN": 36.8, "PBEsol": 38.0, "RPBE": 32.8}, {"member": "fcc Rh", "note": "In r²SCAN the path becomes unstable at about 12.1% strain and 19.8 GPa, which is 84% of its highest stress, by a soft phonon at q = (0.5, -0.5, 0). Beyond that the crystal would leave this path. It may fail there, or turn into a less symmetric form that carries more, which wasn't followed.", "r2SCAN": 23.5, "PBEsol": 25.6, "RPBE": 20.8}, {"member": "fcc Ag", "note": "In r²SCAN the path becomes unstable at about 12.7% strain and 4.1 GPa, which is 88% of its highest stress, by a long elastic wave that runs along about (0, -1, 0) in x, y and z and moves the atoms along (0.9, 0, 0.4). Beyond that the crystal would leave this path. It may fail there, or turn into a less symmetric form that carries more, which wasn't followed.", "r2SCAN": 4.64, "PBEsol": 5.55, "RPBE": 3.76}, {"member": "fcc Ir", "note": "In r²SCAN the path becomes unstable at about 10.2% strain and 25.1 GPa, which is 76% of its highest stress, by a soft phonon at q = (0.5, -0.5, 0). Beyond that the crystal would leave this path. It may fail there, or turn into a less symmetric form that carries more, which wasn't followed.", "r2SCAN": 33.0, "PBEsol": 33.8, "RPBE": 29.1}, {"member": "fcc Pt", "note": "In r²SCAN the path becomes unstable at about 5.3% strain and 2.38 GPa, which is 59% of its highest stress, by a long elastic wave that runs along about (0, -1, 0) in x, y and z and moves the atoms along (0.8, 0, 0.6). Beyond that the crystal would leave this path. It may fail there, or turn into a less symmetric form that carries more, which wasn't followed. r²SCAN gives the unstrained Pt moments of up to 0.41 μB, which lower it by 3 meV an atom. It isn't a ferromagnet, so that was taken as the functional's error, and its own atoms were given no moments. Pt's strength depends on the smearing. In a test of one shear in PBEsol, raising that from 0.2 to 0.35 eV raised the peak by 14%.", "r2SCAN": 4.06, "PBEsol": 6.14, "RPBE": 4.28}, {"member": "fcc Au", "note": "In r²SCAN the path becomes unstable at about 7.1% strain and 1.36 GPa, which is 79% of its highest stress, by a long elastic wave that runs along about (0, -1, 0) in x, y and z and moves the atoms along (0.9, 0, 0.5). Beyond that the crystal would leave this path. It may fail there, or turn into a less symmetric form that carries more, which wasn't followed.", "r2SCAN": 1.71, "PBEsol": 2.64, "RPBE": 1.55}], "agreement": {"margin": 0.2, "all methods": {"on_each_member's_sign": {"agree": 9, "disagree": 0}, "on_each_pair's_order": {"agree": 33, "disagree": 3}}, "PBEsol against r2SCAN": {"on_each_member's_sign": {"agree": 9, "disagree": 0}, "on_each_pair's_order": {"agree": 33, "disagree": 3}, "mean_difference": 0.739, "mean_absolute_difference_as_percent_of_the_mean_size": 7.1, "mean_absolute_difference_in_changes_between_members_as_percent_of_their_mean_size": 8.4}, "RPBE against r2SCAN": {"on_each_member's_sign": {"agree": 9, "disagree": 0}, "on_each_pair's_order": {"agree": 35, "disagree": 1}, "mean_difference": -2.14, "mean_absolute_difference_as_percent_of_the_mean_size": 14.1, "mean_absolute_difference_in_changes_between_members_as_percent_of_their_mean_size": 12.2}}}, {"quantity": "the strain at the peak, in per cent", "methods_and_checks": ["The ideal strength is the first peak of the true stress against the engineering strain, along a path that keeps the cell's periodicity and the symmetry that the load leaves. It is an upper bound for a crystal with no defects, and real ones usually fail far below it. Each functional followed its own path in VASP 6.6.1 (a patched build). On the cases calculated so far, the main method missed its check against published measurements, most of them taken from abstracts or at second hand: a crystal's lowest limit in shear differed from the stress at an indenter's first pop-in by 38% (1.9 GPa) at the median of 22 crystals, and was the higher in 12, and the order was right in 83% of the pairs whose measurements differ by over 30%."], "members": [{"member": "fcc Al", "note": "In r²SCAN the path becomes unstable at about 20.3% strain and 6.82 GPa, which is 99% of its highest stress, by a soft phonon at q = (0, 0, 1). Beyond that the crystal would leave this path. It may fail there, or turn into a less symmetric form that carries more, which wasn't followed.", "r2SCAN": 22.5, "PBEsol": 21.0, "RPBE": 21.0}, {"member": "fcc Ni", "note": "In PBEsol the path becomes unstable at about 14.1% strain and 16.5 GPa, which is 86% of its highest stress, by a long elastic wave that runs along about (0, -1, 0) in x, y and z and moves the atoms along (0.9, 0, 0.4). Beyond that the crystal would leave this path. It may fail there, or turn into a less symmetric form that carries more, which wasn't followed.", "PBEsol": 21.0, "r2SCAN": 24.5, "RPBE": 22.9}, {"member": "fcc Cu", "note": "In r²SCAN the path becomes unstable at about 13.4% strain and 9.03 GPa, which is 87% of its highest stress, by a long elastic wave that runs along about (0, -1, 0) in x, y and z and moves the atoms along (0.9, 0, 0.3). Beyond that the crystal would leave this path. It may fail there, or turn into a less symmetric form that carries more, which wasn't followed.", "r2SCAN": 21.0, "PBEsol": 21.0, "RPBE": 22.8}, {"member": "fcc Ru", "note": "In r²SCAN the path becomes unstable at about 5.8% strain and 14.7 GPa, which is 40% of its highest stress, by a soft phonon at q = (0, 0, 1). Beyond that the crystal would leave this path. It may fail there, or turn into a less symmetric form that carries more, which wasn't followed.", "r2SCAN": 21.0, "PBEsol": 21.0, "RPBE": 21.0}, {"member": "fcc Rh", "note": "In r²SCAN the path becomes unstable at about 12.1% strain and 19.8 GPa, which is 84% of its highest stress, by a soft phonon at q = (0.5, -0.5, 0). Beyond that the crystal would leave this path. It may fail there, or turn into a less symmetric form that carries more, which wasn't followed.", "r2SCAN": 18.6, "PBEsol": 18.7, "RPBE": 18.6}, {"member": "fcc Ag", "note": "In r²SCAN the path becomes unstable at about 12.7% strain and 4.1 GPa, which is 88% of its highest stress, by a long elastic wave that runs along about (0, -1, 0) in x, y and z and moves the atoms along (0.9, 0, 0.4). Beyond that the crystal would leave this path. It may fail there, or turn into a less symmetric form that carries more, which wasn't followed.", "r2SCAN": 21.0, "PBEsol": 21.0, "RPBE": 21.0}, {"member": "fcc Ir", "note": "In r²SCAN the path becomes unstable at about 10.2% strain and 25.1 GPa, which is 76% of its highest stress, by a soft phonon at q = (0.5, -0.5, 0). Beyond that the crystal would leave this path. It may fail there, or turn into a less symmetric form that carries more, which wasn't followed.", "r2SCAN": 17.5, "PBEsol": 17.5, "RPBE": 17.5}, {"member": "fcc Pt", "note": "In r²SCAN the path becomes unstable at about 5.3% strain and 2.38 GPa, which is 59% of its highest stress, by a long elastic wave that runs along about (0, -1, 0) in x, y and z and moves the atoms along (0.8, 0, 0.6). Beyond that the crystal would leave this path. It may fail there, or turn into a less symmetric form that carries more, which wasn't followed. r²SCAN gives the unstrained Pt moments of up to 0.41 μB, which lower it by 3 meV an atom. It isn't a ferromagnet, so that was taken as the functional's error, and its own atoms were given no moments. Pt's strength depends on the smearing. In a test of one shear in PBEsol, raising that from 0.2 to 0.35 eV raised the peak by 14%.", "r2SCAN": 14.0, "PBEsol": 15.8, "RPBE": 15.4}, {"member": "fcc Au", "note": "In r²SCAN the path becomes unstable at about 7.1% strain and 1.36 GPa, which is 79% of its highest stress, by a long elastic wave that runs along about (0, -1, 0) in x, y and z and moves the atoms along (0.9, 0, 0.5). Beyond that the crystal would leave this path. It may fail there, or turn into a less symmetric form that carries more, which wasn't followed.", "r2SCAN": 14.0, "PBEsol": 15.3, "RPBE": 14.0}], "agreement": {"margin": 2.0, "all methods": {"on_each_member's_sign": {"agree": 9, "disagree": 0}, "on_each_pair's_order": {"agree": 23, "disagree": 0, "too_close_to_tell": 13}}, "PBEsol against r2SCAN": {"on_each_member's_sign": {"agree": 9, "disagree": 0}, "on_each_pair's_order": {"agree": 23, "disagree": 0, "too_close_to_tell": 13}, "mean_difference": -0.2, "mean_absolute_difference_as_percent_of_the_mean_size": 4.7, "mean_absolute_difference_in_changes_between_members_as_percent_of_their_mean_size": 38.8}, "RPBE against r2SCAN": {"on_each_member's_sign": {"agree": 9, "disagree": 0}, "on_each_pair's_order": {"agree": 24, "disagree": 0, "too_close_to_tell": 12}, "mean_difference": 0.0111, "mean_absolute_difference_as_percent_of_the_mean_size": 3.6, "mean_absolute_difference_in_changes_between_members_as_percent_of_their_mean_size": 29.0}}}]}